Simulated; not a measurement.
{"formula": "Zn3(PO4)2·4H2O", "space_group": "P-1", "property": "Bader charges", "method": {"name": "r²SCAN, with Bader's analysis of the density", "program": "our DFT code", "known_error": "In our tests on over 100 crystals, our DFT code's and VASP's mean charges of an element differed by 0.01 e in the median, and by about 0.3 e at most, in perchlorates, where our DFT code's match a calculation with all the electrons."}, "notes": ["Sites are numbered by element in the order of the structure's list, and are given only where an element's atoms differ by 0.05 e or more.", "A Bader charge is not an oxidation state: in a salt it's usually smaller, and in an alloy it also counts how the atoms share the space.", "Our own script averages the atoms' charges, and gives any maximum of the density on a bond between two like atoms of a non-metal or metalloid to those atoms.", "The remaining notes are on the crystal's structure and ground state.", "The gap in r²SCAN is typically 20 to 30% too narrow, by our tests."], "caution": "The crystal's structure or ground state is in some doubt; see the notes after the results.", "values": {"mean_charges_e": {"Zn": 1.41, "H": 0.64, "P": 3.87, "O": -1.43}, "charges_of_unlike_sites_e": {"O1": -1.52, "O2": -1.5, "O3": -1.26, "O4": -1.52, "O5": -1.25, "O6": -1.52}, "mean_basin_volumes_Å3": {"Zn": 9.8, "H": 1.7, "P": 2.8, "O": 15.1}}, "structure": {"cell": {"a": 5.321, "b": 5.786, "c": 7.502, "alpha": 92.36, "beta": 95.9, "gamma": 90.2}, "sites": [["Zn", "1a", 0, 0, 0], ["Zn", "2i", 0.3027, 0.2449, 0.4033], ["H", "2i", 0.2388, 0.4062, 0.0337], ["H", "2i", 0.2514, 0.3044, 0.8353], ["H", "2i", 0.2518, 0.7735, 0.7631], ["H", "2i", 0.4059, 0.7711, 0.9538], ["P", "2i", 0.1709, 0.7442, 0.3677], ["O", "2i", 0.1099, 0.2837, 0.6062], ["O", "2i", 0.201, 0.9613, 0.2538], ["O", "2i", 0.234, 0.7651, 0.8923], ["O", "2i", 0.2625, 0.5289, 0.267], ["O", "2i", 0.2706, 0.2657, 0.9624], ["O", "2i", 0.3318, 0.7868, 0.5489]], "relaxed_in": "r²SCAN", "starting_structure": "a guess, made by putting other elements into another crystal's structure, and relaxing or resizing it with learned potentials"}, "ground_state": {"method": "r²SCAN", "program": "our DFT code", "energy_above_hull_meV_per_atom": 0, "magnetic_order": "none"}, "notes_on_the_results": {"notes": ["The remaining notes are on the crystal's structure and ground state.", "Learned potentials relaxed some other structures of this formula and put them higher, and DFT didn't calculate them, so one may still be lower."]}, "run_times": {"this_property": ["Our DFT code, r²SCAN single point with Bader charges (25 atoms, 168 k-points): 14 s on 16 vCPUs (Intel Xeon)."]}}